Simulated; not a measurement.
{"formula": "Cu3GeO4", "space_group": "I-42m", "property": "magnetic ordering temperature, exchange couplings and magnons", "method": {"name": "r²SCAN linear response, with a classical Monte Carlo", "program": "The DFT code and UppASD 6.0.2"}, "notes": ["These values belong to the calculated collinear order, which may well not be the real one, and another order would have others.", "The spins are turned slightly, with all the electrons free to relax, and the energy is mapped on E = −Σ J e·e over pairs of unit vectors, so a positive J favours parallel spins.", "The response leaves out the U with which the crystal was relaxed.", "The Curie–Weiss temperature is much rougher than an ordering temperature, and can have the wrong sign where couplings compete.", "A coupling's neighbours are the number of such pairs that an atom of its first site has, on average.", "An element's sites are numbered as they come in the structure.", "The remaining notes are on the crystal's structure and ground state.", "r²SCAN+U can choose the wrong magnetic order, or give one to a crystal that really has none."], "caution": "Some of these results are doubtful; see the notes after them.", "structure": {"cell": {"a": 4.534, "c": 9.146}, "sites": [["Cu", "2a", 0, 0, 0], ["Cu", "4d", 0, 0.5, 0.25], ["Ge", "2b", 0, 0, 0.5], ["O", "8i", 0.2282, 0.2282, 0.3926]], "relaxed_in": "r²SCAN+U (U = 3 eV on Cu)", "starting_structure": "a guess, made by putting other elements into a known structure and scaling its cell"}, "values": {"curie_temperature_K": 104, "mean_field_temperature_K": 117, "curie_weiss_temperature_K": 117, "model_keeps_the_order": true, "magnon_bandwidth_meV": 72, "mean_spins_with_what_they_induce_μB": {"Cu1": 1.01}, "chief_couplings": [{"pair": "Cu1–Cu1", "distance_Å": 4.53, "neighbours": 4, "J_meV": 1.45}, {"pair": "Cu1–Cu1", "distance_Å": 5.58, "neighbours": 8, "J_meV": 1.52}, {"pair": "Cu1–Cu1", "distance_Å": 6.41, "neighbours": 4, "J_meV": 1.3}, {"pair": "Cu1–Cu1", "distance_Å": 8.5, "neighbours": 16, "J_meV": 0.22}, {"pair": "Cu1–Cu1", "distance_Å": 10.21, "neighbours": 8, "J_meV": 0.08}, {"pair": "Cu1–Cu1", "distance_Å": 10.65, "neighbours": 8, "J_meV": 0.07}]}, "ground_state": {"method": "r²SCAN+U", "program": "dft", "energy_above_hull_meV_per_atom": 107, "magnetic_order": "ferromagnetic", "kind_of_order_is_decided_in_this_method": false}, "notes_on_the_results": {"notes": ["An oxide or a halide without a gap is often a false metal, whose couplings can be far from the real crystal's.", "In this calculation it is a metal. The moment on Cu2 (0.21 μB) counts as induced, and not as a spin. Induced moments are by Hirshfeld's partitioning.", "All of one atom's couplings add up to: Cu1 +30.2 meV. The model fades them out between 12 and 24 Å, and each sum is of the faded ones, though the chief couplings are given whole.", "In the model this order is stable against every small turn, so no spiral, canting or other order lies lower.", "Moments this small change their size as they turn, which the model leaves out, so the temperatures may be wrong by a factor of two or more.", "The magnons are from linear spin-wave theory without anisotropy, and the stiffness D of ħω = Dq² is 497 meV Å². That is an exchange stiffness A of 2.1 pJ/m. But the long waves depend too much on distant couplings for that to be given as a value. The higher magnons would be broadened by the electrons' spin flips. The model holds these small moments at a fixed size, so its magnons may be far off.", "The response is on a k-mesh of 1,024 points, with a smearing of 0.1 eV.", "A metal's distant couplings converge slowly. In our test on 142 metals of up to 16 atoms, by the force theorem, a k-mesh 1.5 times as fine, with the couplings faded out by 36 Å, changed the mean-field temperature by a median 1%. It changed those stiffnesses and magnon speeds that we would give as values by a median 3%, and one in ten by over 14%, and it reversed the order's stability against small turns in 9 of the metals.", "The remaining notes are on the crystal's structure and ground state.", "The magnetic order is undecided, since the lowest states are too close to rank with confidence.", "The gap depends on the order: in r²SCAN+U and on the same k-points, another state, with opposed spins and no net moment, has a gap of 0.23 eV.", "The crystal comes out as a metal with its U, which suits insulators: a U favours moments, and an order of charges or orbitals that would open a gap can be missed."]}, "run_times": {"this_property": ["r²SCAN single point (8 atoms, 147 k-points, spin-polarised, light settings): 16 s on 4 vCPUs (AMD EPYC).", "r²SCAN single point with exchange couplings (8 atoms, 1,024 k-points, spin-polarised): 12 min on 4 vCPUs (Intel Xeon).", "UppASD, classical Heisenberg Monte Carlo temperature scan with the model's ground state and spin waves (1 spin and 310 couplings per cell, supercells of some thousands of spins): 3.6 min on 2 vCPUs (AMD EPYC).", "Together these used 56 vCPU-minutes."]}}